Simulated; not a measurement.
{"series": "Pairs of Hf on a site of Al with a defect between the sites in α-Al2O3, at the charge -1", "what_changes": "the partner", "about": "These values are gathered from the members' own records, and the series may have further members that aren't given here. A pair of members is compared in the methods that have both. The methods disagree on it if two put it in opposite orders, each by more than any stated margin, and it's otherwise too close to tell if one is within that margin. Signs are counted likewise. A percentage is null where the mean size is within the margin. Agreement between methods doesn't show that they're right.", "quantities": [{"quantity": "the relaxation volume with the Fermi level tied to the valence band's edge, in Å³", "methods_and_checks": ["Plane-wave PAW DFT, from supercells' stresses, with each method on its own lattice. Against measurements, and as a share of their mean size, HSE06 missed the volumes of 12 dopants in Si, Ge, GaAs and diamond by 20% on average, the pressure shifts of 16 levels in Si, Ge, GaAs and InP by 19%, and the traceless dipoles of 6 defects in Si and diamond by 26%, with every clear sign right. Most of those levels' shifts are largely the band's own. No other host was checked, and so no oxide or nitride."], "members": [{"member": "an interstitial H", "HSE06": 15.1, "DD-r²SCAN": 15.1, "r²SCAN": 15.1}, {"member": "an interstitial O", "HSE06": 18.3, "DD-r²SCAN": 18.2, "r²SCAN": 18.4}], "agreement": {"margin": 0.7, "all methods": {"on_each_member's_sign": {"agree": 2, "disagree": 0}, "on_each_pair's_order": {"agree": 1, "disagree": 0}}, "DD-r²SCAN against HSE06": {"on_each_member's_sign": {"agree": 2, "disagree": 0}, "on_each_pair's_order": {"agree": 1, "disagree": 0}, "mean_difference": -0.05, "mean_absolute_difference_as_percent_of_the_mean_size": 0.3, "mean_absolute_difference_in_changes_between_members_as_percent_of_their_mean_size": 3.1}, "r²SCAN against HSE06": {"on_each_member's_sign": {"agree": 2, "disagree": 0}, "on_each_pair's_order": {"agree": 1, "disagree": 0}, "mean_difference": 0.05, "mean_absolute_difference_as_percent_of_the_mean_size": 0.3, "mean_absolute_difference_in_changes_between_members_as_percent_of_their_mean_size": 3.1}}}]}